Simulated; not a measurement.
{"formula": "Ba3ZnIrO6", "space_group": "C2/c", "property": "magnetic ordering temperature, exchange couplings and magnons", "method": {"name": "r²SCAN fit to collinear orders' energies, with a classical Monte Carlo", "program": "The DFT code and UppASD 6.0.2", "known_error": "On insulators in our tests, it came within a quarter of the measured ordering temperature for 8 of 17, and was mostly too high."}, "notes": ["These values belong to the calculated collinear order, which may well not be the real one, and another order would have others.", "The couplings are from the energies of collinear orders, with the relaxed crystal held. 16 runs were made, in cells of up to 44 atoms. The k-meshes have 27 to 54 points.", "The Curie–Weiss temperature is much rougher than an ordering temperature, and can have the wrong sign where couplings compete.", "A coupling's neighbours are the number of such pairs that an atom of its first site has, on average.", "With the same couplings, quantum spins S would have mean-field and Curie–Weiss temperatures (S + 1)/S times as large as these classical ones.", "The values leave out spin–orbit coupling.", "The remaining notes are on the crystal's structure and ground state.", "The magnetic orders were compared without spin–orbit coupling, which is strong on Ir, and can change which is lowest.", "r²SCAN can choose the wrong magnetic order, or give one to a crystal that really has none."], "caution": "Some of these results are doubtful; see the notes after them.", "values": {"curie_temperature_K": null, "mean_field_temperature_K": 22, "curie_weiss_temperature_K": 22, "model_keeps_the_order": null, "magnon_bandwidth_meV": null, "mean_spins_with_what_they_induce_μB": {"Ir": 1.0}, "chief_couplings": [{"pair": "Ir–Ir", "distance_Å": 5.77, "neighbours": 2, "J_meV": 2.56}, {"pair": "Ir–Ir", "distance_Å": 6.1, "neighbours": 2, "J_meV": -0.14}, {"pair": "Ir–Ir", "distance_Å": 6.2, "neighbours": 4, "J_meV": 0.24}, {"pair": "Ir–Ir", "distance_Å": 6.88, "neighbours": 2, "J_meV": 0.19}, {"pair": "Ir–Ir", "distance_Å": 6.88, "neighbours": 2, "J_meV": -0.18}]}, "structure": {"cell": {"a": 9.39, "b": 10.051, "c": 7.258, "beta": 93.29}, "sites": [["Ba", "4e", 0, 0.1159, 0.25], ["Ba", "8f", 0.1812, 0.4338, 0.3951], ["Zn", "4e", 0, 0.7593, 0.25], ["Ir", "4c", 0.25, 0.25, 0], ["O", "8f", 0.0725, 0.3458, 0.0619], ["O", "8f", 0.1213, 0.0985, 0.9094], ["O", "8f", 0.2012, 0.3141, 0.7306]], "relaxed_in": "r²SCAN", "starting_structure": "a guess, made by putting other elements into another crystal's structure, and relaxing or resizing it with learned potentials"}, "ground_state": {"method": "r²SCAN", "program": "dft", "energy_above_hull_meV_per_atom": 0, "magnetic_order": "ferromagnetic", "kind_of_order_is_decided_in_this_method": false}, "notes_on_the_results": {"notes": ["They are fitted to E = −Σ J e·e over pairs of unit vectors, so a positive J favours parallel spins. There are 7 couplings, out to 9.4 Å, which take in those of longer bonds. Of the couplings, 2 are too small to tell from none, and taken as none. The fit misses the energies by 0.07 meV per spin, where those energies span 5.8 meV per spin. So large a misfit could hide weak couplings that matter, so the results are rough.", "All of one atom's couplings add up to: Ir +5.81 meV.", "Cooled in UppASD, the model ends in a spiral with a period of about 31 Å, 0.01 meV per spin below this order. That gain is 0.3% of the cooled state's energy. In that state the Ir–Ir pairs at 6.10 Å that are parallel in this order have a mean cosine of +0.36, and the Ir–Ir pairs at 6.20 Å that are parallel in this order have a mean cosine of +0.84. The gain is under twice what the fit misses its own energies by, so it doesn't show which state is really lower.", "In a classical Monte Carlo (UppASD) the cooled state orders at 8.0 K, against 22 K in mean field. Since that state isn't the collinear order that was calculated, only the mean-field figure, which is nearly the same for both, is given as a value.", "The remaining notes are on the crystal's structure and ground state.", "The crystal's relaxation began in space group R-3c with 22 atoms in the primitive cell, and didn't keep that symmetry.", "The magnetic order is undecided, since the lowest states are too close to rank with confidence.", "Without a U, the gap in r²SCAN of a compound with moments on an open d shell can be several times too narrow."]}, "run_times": {"this_property": ["r²SCAN single point, 16 runs (spin-polarised): from 16 s (22 atoms, 54 k-points) to 52 s (44 atoms, 36 k-points) on 16 vCPUs (AMD EPYC), summing to 8.8 min.", "UppASD, classical Heisenberg Monte Carlo temperature scan with the model's ground state and spin waves (2 spins and 12 couplings per cell, supercells of some thousands of spins): 65 s on 16 vCPUs (Intel Xeon).", "Together these used 2.6 vCPU-hours."]}}